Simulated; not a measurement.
{"material": "P4mm BaTiO₃(100) on I4₁/a BaMoO₄(001)", "family": "junctions of semiconductors and insulators", "design": {"substrate": "BaMoO4", "film": "BaTiO3", "fit": 1}, "method": "One abrupt interface between two stoichiometric slabs in vacuum, at 0 K, with the film strained to the substrate. The bulk runs that line the slabs up are on that build too, but HSE06's edges are from an earlier one, and keep the places that they have there against the middle of r²SCAN+rVV10's gap. Indices are on the axes of each space group's standard setting. Each crystal was relaxed beforehand in r²SCAN+rVV10 in VASP. The learned potential PET-MAD ranked its faces and endings, and with D3 chose the arrangement, and but for magnetic metals and some other magnets set the film's thinning and inner displacements and each slab's far face, which DFT at first holds as they are. On earlier builds of our DFT code (PAW, 480 eV, dipole correction), r²SCAN+rVV10 first relaxed up to 6 Å on each side of the interface, and the same atoms of each slab alone, for up to three pairs of endings. The reported pair is the one that then had the highest work of separation less the cost of its two cuts, which is the potential's less what the bare slabs gain in DFT. Our DFT code's own optimiser moved every atom of the film, in the joined cell and alone, and the substrate's outer layers in the joined cell. The bare substrate stayed as it was. Band edges are those of the unstrained bulk crystals in HSE06, plus any spin–orbit shift, lined up by the atoms' potentials in each slab's middle, and followed to the interface along any field there. The spin–orbit shifts of BaMoO₄ and BaTiO₃ are from r²SCAN in VASP.", "check_against_measurements": {"summary": "The valence offsets were compared with published measurements on 103 pairs, whatever face was measured, and the conduction offsets on 40, many of them derived from measured gaps. They were 0.91 and 0.93 eV off (root mean square). Half of the valence offsets were within 0.38 eV, but 19 missed by over 1 eV, and the worst by 3.9 eV. Sorted afterwards, those with a face that is said to be made neutral by a partly filled plane, or with a warning of a field, did no better than predicting no change, and those with a gap of over 6 eV were about 1.2 eV off. The work and the dipole are unchecked. About a fifth of the library was added after this comparison: most of its magnets, ordered alloys and semimetals, every crystal of over 24 atoms, and those with Pr, Nd or a noble gas.", "properties": {"valence offset": {"bar": "missed, with a mean error in a change of 0.92 eV, against a bar of 0.35 and 1.76 for predicting no change", "least_change_taken_as_resolved": "0.95 eV"}, "conduction offset": {"bar": "missed, with a mean error in a change of 0.70 eV, against a bar of 0.35 and 1.42 for predicting no change", "least_change_taken_as_resolved": "0.95 eV"}}}, "known_limit": "Our DFT code often warns that a k-mesh, which is shifted off Γ, lacks the crystal's symmetry. For 107 bulk crystals with that warning, the HSE06 gaps were within 0.1 eV of VASP's. Its effect on the slabs is untested.", "warnings": ["Nothing tests how far the two crystals would react in time, or whether this interface could be grown. Other faces, endings or oxygen contents can give very different values."], "caution": "Some of these results are doubtful; see the notes after them.", "substrate": {"formula": "BaMoO4", "space_group": "I4_1/a", "lattice_lengths_A": [5.588, 5.588, 12.626], "face": "(001)", "cells_in_the_ending": 1, "outer_planes_before_relaxing": "O₂, BaMo at 1.0 Å, O₂ at 2.0 Å", "on_the_relaxed_bare_face": "each element's outermost atom lies at a depth of 0.0 Å for O, 0.9 Å for Ba and 1.0 Å for Mo", "hse06_gap_eV": 5.52, "r2scan_rvv10_gap_without_spin_orbit_coupling_eV": 4.45, "spin_orbit_coupling_included": true, "bare_ionisation_energy_eV": 7.96, "bare_electron_affinity_eV": 2.44}, "film": {"formula": "BaTiO3", "space_group": "P4mm", "lattice_lengths_A": [3.976, 3.976, 4.038], "face": "(100)", "cells_in_the_ending": 1, "outer_planes_before_relaxing": "TiO₂, BaO at 2.0 Å", "on_the_relaxed_bare_face": "each element's outermost atom lies at a depth of 0.0 Å for O, 0.1 Å for Ti and 1.9 Å for Ba", "note": "The lattice lengths are the unstrained crystal's, and the bare levels the strained film's.", "hse06_gap_eV": 3.28, "r2scan_rvv10_gap_without_spin_orbit_coupling_eV": 2.21, "spin_orbit_coupling_included": true, "bare_ionisation_energy_eV": 7.42, "bare_electron_affinity_eV": 4.14}, "fit": "2 cells of BaTiO₃(100) on 1 of BaMoO₄(001), with [011] along [100], in 31.2 Å² and 86 atoms; the film is strained by −0.6% and −2.1% in the plane, and started at +2.6% along its normal", "values": {"valence_offset_eV": 1.24, "conduction_offset_eV": -1.0, "work_of_separation_J_per_m2": 1.16, "shortest_distance_across_A": 2.16, "interface_dipole_eV": 0.71, "alignment": "straddling (type I), with the lower conduction edge in BaTiO₃ and the higher valence edge in BaTiO₃"}, "standard_errors": {}, "definitions": {"valence_offset_eV": "The film's valence edge less the substrate's.", "conduction_offset_eV": "The film's conduction edge less the substrate's.", "work_of_separation_J_per_m2": "The energy to part the interface into two relaxed slabs, with the film still strained.", "shortest_distance_across_A": "The shortest distance between an atom of the substrate and one of the film.", "interface_dipole_eV": "How far joining raises the film's levels against the substrate's, from where a common vacuum level puts them."}, "search": ["the learned potential PET-MAD, with D3's dispersion, relaxed 32 placings of 2 pairs of endings, and has a work of separation of 1.12 J/m² for this one", "BaMoO₄ ends, before relaxing and in one cell of its face, in O₂, BaMo at 1.0 Å, O₂ at 2.0 Å", "BaTiO₃ ends, before relaxing and in one cell of its face, in TiO₂, BaO at 2.0 Å"], "other_endings": ["ranked 0.60 J/m² behind, while the films were nearly rigid, was the pair with BaTiO₃ ending in BaO, TiO₂ at 2.0 Å", "only the first pair of endings had its film freed, so the others' values aren't given"], "bonding": "shortest distance across 2.16 Å (Ti–O, the film's atom first); contacts within 1.17 times their covalent radii and 0.7 Å of both atoms' shortest: Ti–O 6.4 per nm² at 2.16–2.17 Å, O–Ba 6.4 per nm² at 2.65–3.24 Å", "structure": {"cell_A": [[5.588, 0.0, 0.0], [0.0, 5.588, 0.0], [0.0, 0.0, 51.2]], "symbols": "O O Ba Mo O O O O Ba Mo O O O O Ba Mo O O O O Ba Mo O O O O Ba Mo O O O O Ba Mo O O Ba O Ti O O Ba O Ti O O Ba O Ti O O Ba O Ti O O Ba O Ti O O Ba O Ti O O Ba O Ti O O Ba O Ti O O Ba O Ti O O Ba O Ti O O", "substrate_atoms": 36, "positions_from_the_learned_potential_A": [[1.22, 3.56, 6.79], [4.35, 2.03, 6.79], [2.79, 5.59, 7.73], [5.58, 2.79, 7.78], [4.81, 4.1, 8.73], [0.78, 1.48, 8.72], [3.49, 1.49, 9.89], [2.09, 4.09, 9.89], [5.59, 0.0, 10.87], [2.79, 2.79, 10.87], [1.5, 2.1, 11.86], [4.09, 3.49, 11.86], [4.09, 0.69, 13.04], [1.5, 4.9, 13.04], [0.0, 2.79, 14.03], [2.79, 0.0, 14.03], [2.1, 1.3, 15.02], [3.49, 4.29, 15.02], [0.69, 4.29, 16.19], [4.9, 1.3, 16.19], [2.79, 2.79, 17.19], [0.0, 0.0, 17.19], [4.29, 4.9, 18.18], [1.3, 0.69, 18.18], [1.3, 3.49, 19.35], [4.29, 2.1, 19.35], [2.85, 0.02, 20.34], [0.02, 2.75, 20.36], [4.81, 3.96, 21.38], [0.62, 1.34, 21.27], [3.45, 1.41, 22.81], [1.88, 3.74, 21.97], [0.09, 5.38, 23.69], [2.52, 2.82, 23.32], [1.04, 2.33, 24.19], [3.38, 4.1, 24.21], [3.39, 2.0, 44.39], [0.59, 2.0, 44.41], [0.59, 2.0, 42.53], [4.79, 3.4, 42.48], [1.99, 3.4, 42.48], [3.37, 2.0, 40.42], [0.6, 2.0, 40.4], [0.52, 2.01, 38.51], [4.85, 3.39, 38.37], [2.04, 3.4, 38.37], [3.37, 2.01, 36.4], [0.62, 2.0, 36.28], [0.52, 2.01, 34.43], [4.85, 3.39, 34.29], [2.04, 3.4, 34.29], [3.37, 2.01, 32.32], [0.62, 2.0, 32.2], [0.52, 2.0, 30.3], [4.84, 3.38, 30.23], [2.05, 3.41, 30.21], [3.38, 1.99, 28.21], [0.6, 1.94, 28.2], [0.52, 2.07, 26.31], [4.92, 3.42, 26.27], [2.07, 3.38, 26.42], [0.59, 4.8, 44.39], [3.39, 4.79, 44.41], [3.38, 4.79, 42.53], [1.99, 0.6, 42.48], [4.79, 0.61, 42.48], [0.58, 4.8, 40.42], [3.4, 4.79, 40.4], [3.32, 4.8, 38.51], [2.06, 0.59, 38.37], [4.84, 0.61, 38.37], [0.58, 4.8, 36.4], [3.41, 4.79, 36.28], [3.32, 4.8, 34.43], [2.06, 0.59, 34.29], [4.84, 0.61, 34.29], [0.58, 4.8, 32.32], [3.41, 4.79, 32.2], [3.31, 4.8, 30.3], [2.05, 0.6, 30.24], [4.84, 0.61, 30.26], [0.57, 4.81, 28.22], [3.46, 4.85, 28.2], [3.27, 4.76, 26.32], [2.07, 0.52, 26.11], [4.89, 0.65, 26.03]], "relaxed_positions_A": [[1.22, 3.56, 6.79], [4.35, 2.03, 6.79], [2.79, 5.59, 7.73], [5.58, 2.79, 7.78], [4.81, 4.1, 8.73], [0.78, 1.48, 8.72], [3.49, 1.49, 9.89], [2.09, 4.09, 9.89], [5.59, 0.0, 10.87], [2.79, 2.79, 10.87], [1.5, 2.1, 11.86], [4.09, 3.49, 11.86], [4.09, 0.69, 13.04], [1.5, 4.9, 13.04], [0.0, 2.79, 14.03], [2.79, 0.0, 14.03], [2.1, 1.3, 15.02], [3.49, 4.29, 15.02], [0.69, 4.29, 16.19], [4.9, 1.3, 16.19], [2.79, 2.79, 17.19], [0.0, 0.0, 17.19], [4.29, 4.9, 18.18], [1.3, 0.69, 18.18], [1.3, 3.49, 19.35], [4.29, 2.1, 19.35], [2.85, 0.01, 20.32], [0.02, 2.75, 20.35], [4.82, 3.96, 21.39], [0.63, 1.35, 21.27], [3.47, 1.41, 22.79], [1.91, 3.76, 22.0], [0.1, 5.4, 23.61], [2.55, 2.82, 23.33], [1.06, 2.28, 24.18], [3.42, 4.07, 24.26], [3.47, 1.94, 44.19], [0.68, 1.95, 44.23], [0.67, 1.94, 42.32], [4.87, 3.34, 42.3], [2.08, 3.35, 42.3], [3.46, 1.95, 40.24], [0.69, 1.95, 40.25], [0.61, 1.95, 38.26], [4.9, 3.33, 38.26], [2.11, 3.35, 38.26], [3.45, 1.95, 36.25], [0.69, 1.94, 36.25], [0.61, 1.95, 34.25], [4.91, 3.33, 34.25], [2.11, 3.35, 34.25], [3.46, 1.96, 32.23], [0.69, 1.95, 32.24], [0.68, 2.02, 30.24], [4.88, 3.3, 30.22], [2.06, 3.3, 30.21], [3.49, 1.97, 28.19], [0.67, 1.85, 28.24], [0.7, 2.1, 26.31], [4.94, 3.27, 26.31], [2.08, 3.28, 26.43], [0.67, 4.74, 44.19], [3.48, 4.74, 44.23], [3.46, 4.74, 42.31], [2.08, 0.55, 42.3], [4.87, 0.55, 42.3], [0.66, 4.74, 40.24], [3.48, 4.74, 40.26], [3.4, 4.74, 38.26], [2.11, 0.54, 38.26], [4.9, 0.56, 38.26], [0.66, 4.74, 36.25], [3.49, 4.74, 36.25], [3.4, 4.75, 34.24], [2.12, 0.54, 34.24], [4.91, 0.56, 34.24], [0.67, 4.75, 32.23], [3.48, 4.72, 32.24], [3.47, 4.83, 30.25], [2.09, 0.51, 30.25], [4.86, 0.51, 30.26], [0.66, 4.78, 28.19], [3.49, 4.79, 28.21], [3.42, 4.83, 26.28], [2.05, 0.43, 26.12], [4.83, 0.46, 26.03]], "largest_force_eV_per_A": 0.038}, "notes_on_the_results": {"warnings": ["The film is thin, and has vacuum above it, so one under an electrode could keep more polarisation. Where the cell is wide enough, it may have lost its field by splitting into columns that are polarised in opposite directions, in a pattern that depends on the cell and can differ between the joined cell and the film alone. The comparison with measurements had nearly rigid films, and doesn't test a freed one.", "The pairs of endings were ranked with nearly rigid films, and another could come first if its film were freed too. The standard errors don't allow for that, or for a tie."]}, "run_times": ["structure search with the learned potential PET-MAD and D3 (86 atoms): 170 s on 16 vCPUs (Intel Xeon).", "r²SCAN+rVV10 potentials and edges of a bulk crystal in our DFT code, 2 runs (5 to 12 atoms): 6 to 7 s each on 16 vCPUs (AMD EPYC, Intel Xeon).", "HSE06 band edges of a bulk crystal in our DFT code, 2 runs (5 to 12 atoms): 9 to 14 s each on 16 vCPUs (AMD EPYC, Intel Xeon).", "r²SCAN+rVV10 relaxation of a slab in our DFT code, 2 runs (50 to 86 atoms): 1,346 to 2,416 s each on 16 vCPUs (Intel Xeon).", "r²SCAN+rVV10 single point of a slab in our DFT code, 2 runs (50 to 86 atoms): 136 to 327 s each on 16 vCPUs (Intel Xeon).", "r²SCAN+rVV10 relaxation of a slab in our DFT code, 3 runs (36 to 86 atoms): 85 to 402 s each on 16 vCPUs (Intel Xeon).", "r²SCAN+rVV10 single point of a slab in our DFT code, 3 runs (36 to 86 atoms): 13 to 52 s each on 16 vCPUs (AMD EPYC, Intel Xeon).", "r²SCAN+rVV10 single point of a slab in our DFT code, 5 runs (36 to 86 atoms): 33 to 426 s each on 8 vCPUs (AMD EPYC, Intel Xeon).", "potentials and band edges of a bulk crystal in our DFT code, in r²SCAN+rVV10, 2 runs (5 to 12 atoms): 9 to 18 s each on 16 vCPUs (AMD EPYC, Intel Xeon).", "r²SCAN+rVV10 relaxation of a slab in our DFT code, by its own optimiser, 2 runs (50 to 86 atoms): 111 to 119 s each on 32 vCPUs (AMD EPYC, Intel Xeon).", "HSE06 band edges of BaMoO₄, at listed points and over the zone, in our DFT code (12 atoms): 17 s on 16 vCPUs (AMD EPYC).", "HSE06 band edges of BaTiO₃, at listed points and over the zone, in our DFT code (5 atoms): 11 s on 16 vCPUs (AMD EPYC)."]}